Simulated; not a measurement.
{"formula": "Sr3Si2B6O16", "space_group": "P-1", "property": "elastic stiffness", "method": {"name": "r²SCAN, from the stresses under strains of about 1% with the atoms relaxed, at 0 K", "program": "dft", "known_error": "In our tests of r²SCAN on semiconductors and insulators without moments, the bulk modulus was typically 6% from the measured one (167 crystals), and the shear modulus 4%, mostly too high (57)."}, "notes": ["The constants are the independent ones, in Voigt's notation, with x along a and y in the plane of a and b.", "The first three moduli are a polycrystal's, as Hill's means of Reuss's and Voigt's bounds, and they give the sound speeds and the Debye temperature. The hydrostatic bulk modulus is a single crystal's, in the limit of zero pressure. The minimum conductivity is Cahill's estimate of what vibrations alone would carry in the same solid fully disordered, at high temperature, and isn't the crystal's.", "An elastically stable crystal can still have unstable vibrations.", "The remaining notes are on the crystal's structure and ground state.", "The gap in r²SCAN is typically 20 to 30% too narrow, by our tests."], "structure": {"cell": {"a": 4.943, "b": 7.312, "c": 8.329, "alpha": 76.55, "beta": 77.62, "gamma": 89.26}, "sites": [["Sr", "1a", 0, 0, 0], ["Sr", "2i", 0.0981, 0.5931, 0.7495], ["Si", "2i", 0.2894, 0.1855, 0.5538], ["B", "2i", 0.2775, 0.7434, 0.3068], ["B", "2i", 0.4667, 0.0867, 0.246], ["B", "2i", 0.4659, 0.3121, 0.9624], ["O", "2i", 0.0243, 0.3008, 0.6222], ["O", "2i", 0.1903, 0.3229, 0.9865], ["O", "2i", 0.2757, 0.1775, 0.363], ["O", "2i", 0.2866, 0.9794, 0.6822], ["O", "2i", 0.3332, 0.9352, 0.2039], ["O", "2i", 0.3628, 0.6109, 0.1963], ["O", "2i", 0.403, 0.7723, 0.909], ["O", "2i", 0.4226, 0.7069, 0.4483]], "relaxed_in": "r²SCAN", "starting_structure": "a guess, made by putting other elements into another crystal's structure, and relaxing or resizing it with learned potentials"}, "values": {"bulk_modulus_GPa": 94.7, "shear_modulus_GPa": 56.2, "young_modulus_GPa": 141, "poisson_ratio": 0.25, "elastically_stable": true, "elastic_constants_GPa": {"C11": 214, "C12": 50.5, "C13": 56.5, "C22": 138, "C23": 51.4, "C33": 207, "C44": 48.2, "C55": 77.9, "C66": 41.4, "C14": -3.5, "C15": 1.4, "C16": 4.3, "C24": 6.3, "C25": 2.9, "C26": 7.8, "C34": 18.0, "C35": -2.7, "C36": -4.3, "C45": -14.9, "C46": 7.1, "C56": 4.4}, "density_g_per_cm3": 3.72, "hydrostatic_bulk_modulus_GPa": 92.0, "bulk_modulus_bounds_GPa": [92.0, 97.3], "shear_modulus_bounds_GPa": [52.1, 60.2], "universal_anisotropy_index": 0.83, "bulk_over_shear_modulus": 1.69, "young_moduli_along_x_y_z_GPa": [186, 117, 172], "linear_compressibilities_along_x_y_z_per_TPa": [2.64, 5.32, 2.91], "longitudinal_sound_speed_km_per_s": 6.75, "transverse_sound_speed_km_per_s": 3.89, "mean_sound_speed_km_per_s": 4.32, "debye_temperature_K": 585, "minimum_lattice_thermal_conductivity_W_per_m_K": 1.7}, "ground_state": {"method": "r²SCAN", "program": "dft", "energy_above_hull_meV_per_atom": 0, "magnetic_order": "none"}, "run_times": {"this_property": ["r²SCAN relaxation in a fixed cell for the elastic constants, 13 runs (27 atoms, 60 k-points): from 17 s (4 steps) to 33 s (6 steps) on 16 vCPUs (AMD EPYC), summing to 5.1 min."]}}